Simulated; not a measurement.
{"capacitor": "A film of wurtzite ZnO (0001), 8 cation planes thick, at the polar bulk's lattice, between Pd(111) electrodes", "model": "It's a periodic stack at 0 K, which starts as one domain with abrupt, coherent interfaces, though the search may move their outermost anions. One slab of the electrode joins the film's top to the next image's bottom, which shorts the capacitor. The cell's area is 27.1 Å², each plane has 3 of the film's cations, and the electrodes are strained onto it. Unless a change is named, the film starts stoichiometric, in whole bilayers. Polarisation is counted from the flat, layered form's, so it points to the metal-polar face.", "method": "Plane-wave PAW DFT in VASP 6.6.1 at 520 eV, with 6 irreducible k-points, Gaussian smearing of 0.15 eV and no spin. For each face the learned potential PET-MAD proposed structures, from a basin-hopping search of the registry and the outermost atoms' places, at one orientation of the electrode. Where it found several low ones, they were ranked by three DFT steps each, in a film of 6 cation planes whose middle was held as in the bulk. The whole stack's atoms and its third cell vector were then relaxed in r²SCAN+rVV10, with PET-MAD proposing the steps. Every other method is a single point on that structure. A barrier is the distance from the Fermi level to the film's band edge, extrapolated to its outermost cations along the straight line of the electrostatic potential at its middle's atoms, whose slope is the field. In a polar (001) fluorite that line is fitted with a tail from each face, which falls to 31% a plane, so its field is the one that the middle would have without the faces' distortions. r²SCAN+rVV10's edges are those of a crystal that repeats the film's middle, on a Γ-centred mesh and without spin–orbit coupling. Each other method's edges are those, moved by its difference from r²SCAN+rVV10 in the bulk. r²SCAN+rVV10, PBEsol, LDA and RPBE, whose gaps are too small, are each self-consistent in the whole stack. The values with HSE06's edges keep r²SCAN+rVV10's potential and Fermi level in the stack. Here HSE06 is also self-consistent in the whole stack, electrode included, on a coarser mesh of 2 irreducible k-points. Its difference from r²SCAN+rVV10 on that mesh is added to r²SCAN+rVV10's values on the usual one. A hybrid isn't reliable in metals, so neither HSE06 value is a reference for the other. As a second code, Quantum ESPRESSO 7.5 repeats PBEsol on the same structure and k-points, with PseudoDojo's norm-conserving pseudopotentials at 84 Ry.", "known_errors": "These ideal interfaces miss our marks against measured ones, which are rough, oxidised and full of defects. Our 52 barriers with HSE06's edges are a mean of 0.6 eV (28%) off, counting three that we couldn't calculate as wholly wrong, and their changes between electrodes 0.47 eV (94%), with 71% of signs right. In GaN the Fermi level always came out too near the valence band, by up to 1.2 eV. In our own tests, HSE06 in the whole stack differed from its edges alone by a mean of 0.15 eV, and by up to 0.7 (25%). An electrode twice as thick moved two stacks' barriers by up to 0.07 eV (3%), and Quantum ESPRESSO matched VASP's PBEsol barriers to a mean of 0.01 eV (under 1%). Faces of nearly the same energy can have very different barriers, and the search can miss a lower one. Between HfO₂, Hf₀.₅Zr₀.₅O₂ and ZrO₂ on one electrode, beyond the usual shift between those films, 30% of the barriers differed by over 0.25 eV (14% of their mean), and the worst by 2.5 eV, which can reverse the change on switching. So such a difference may come from the face that was found, and not from the film or electrode.", "numerical_checks": "The relaxation took 4 DFT points, and left a largest force of 0.018 eV/Å. A single point with spin ended with moments of up to 0.53 µB, on Pd, and an energy 0.284 eV a cell lower. A finer k-mesh moves PBEsol's barriers by up to 0.030 eV (4.2% of its gap), and the voltage across the film from 0.154 to 0.170 V (by 10%). Spin moves r²SCAN+rVV10's barriers by up to 0.096 eV (8.0% of its gap), and the voltage across the film from 0.124 to 0.053 V (by 57%).", "doubts": ["Some of these results are doubtful; see the notes after them."], "the_film's_bulk": {"lattice": "stress-free", "atoms_in_its_cell": 4, "that_cell's_r²SCAN+rVV10_edges_A": [3.227, 3.227, 5.199], "angles_deg": [90.0, 90.0, 120.0], "gaps_eV": {"r²SCAN+rVV10": 1.19, "PBEsol": 0.71, "LDA": 0.76, "RPBE": 0.91, "HSE06": 2.55}, "the_polar_phase's_r²SCAN+rVV10_polarisation_across_the_film_uC_per_cm2": 85.2, "its_PBEsol_optical_permittivity": 4.97}, "the_electrodes": {"crystal": "fcc Pd", "face": "Pd(111)", "r²SCAN+rVV10_bulk_a_b_c_A": [3.899, 3.899, 3.899], "principal_strains_to_fit_the_film_percent": [1.4, 1.4], "atomic_planes": 5, "atoms_in_its_first_plane": {"Pd": 4}}, "outcome_polarised_upwards": "It stays polar, with 100% of the bulk's polarisation across its middle.", "barriers_at_the_bottom_and_top_eV": {"HSE06's edges on r²SCAN+rVV10's line-up": {"for_electrons": [0.6, 0.72], "for_holes": [1.95, 1.83]}, "r²SCAN+rVV10": {"for_electrons": [0.15, 0.27], "for_holes": [1.04, 0.91]}, "PBEsol": {"for_electrons": [-0.16, -0.01], "for_holes": [0.87, 0.72]}, "LDA": {"for_electrons": [-0.14, 0.02], "for_holes": [0.89, 0.73]}, "RPBE": {"for_electrons": [0.0, 0.13], "for_holes": [0.92, 0.78]}, "HSE06 in the whole stack": {"for_electrons": [0.75, 0.99], "for_holes": [1.8, 1.56]}, "PBEsol in Quantum ESPRESSO": {"for_electrons": [-0.13, 0.03], "for_holes": [0.91, 0.75]}}, "upward_field_in_the_film_MV_per_cm": {"r²SCAN+rVV10": 0.7, "PBEsol": 0.8, "LDA": 0.9, "RPBE": 0.8, "HSE06 in the whole stack": 1.3, "PBEsol in Quantum ESPRESSO": 0.9}, "barriers_on_the_coarser_mesh_eV": {"r²SCAN+rVV10": {"for_electrons": [0.17, 0.3], "for_holes": [1.01, 0.88]}, "HSE06": {"for_electrons": [0.77, 1.02], "for_holes": [1.78, 1.53]}}, "notes_on_the_results": {"doubts": ["In this stack, spin moves r²SCAN+rVV10's barriers by up to 0.096 eV (8.0% of its gap), and the voltage across the film from 0.124 to 0.053 V (by 57%).", "In this stack, in r²SCAN+rVV10 a band edge at a face is within 0.3 eV of the Fermi level or past it, so carriers may spill into the film and screen it more than they would with the true gap."]}, "run_times": ["search for an interface's structure with the learned potential PET-MAD, 2 runs (44 atoms): 163 to 257 s each on 32 vCPUs (AMD EPYC, Intel Xeon).", "first relaxation of a capacitor with the learned potential PET-MAD, 4 runs (56 to 68 atoms): 12 to 18 s each on 8 vCPUs (AMD EPYC).", "PBEsol single points of a capacitor, and of a crystal that repeats its film's middle, in Quantum ESPRESSO (68 atoms): 1,570 s on 32 vCPUs (AMD EPYC)."]}